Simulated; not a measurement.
{"formula": "YNi4In", "space_group": "Cmmm", "property": "Bader charges", "method": {"name": "r²SCAN, with Bader's analysis of the density", "program": "our DFT code", "known_error": "In our tests on over 100 crystals, our DFT code's and VASP's mean charges of an element differed by 0.01 e in the median, and by about 0.3 e at most, in perchlorates, where our DFT code's match a calculation with all the electrons."}, "notes": ["Sites are numbered by element in the order of the structure's list, and are given only where an element's atoms differ by 0.05 e or more.", "A Bader charge is not an oxidation state: in a salt it's usually smaller, and in an alloy it also counts how the atoms share the space.", "Our own script averages the atoms' charges, and gives any maximum of the density on a bond between two like atoms of a non-metal or metalloid to those atoms.", "Electrons between the atoms, as in an electride, count as an atom's unless the density has a maximum there."], "values": {"mean_charges_e": {"Y": 1.7, "Ni": -0.43, "In": 0.03}, "charges_of_unlike_sites_e": {"Ni1": -0.41, "Ni2": -0.46}, "mean_basin_volumes_Å3": {"Y": 15.1, "Ni": 14.1, "In": 18.6}}, "structure": {"cell": {"a": 4.957, "b": 8.932, "c": 4.066}, "sites": [["Y", "2a", 0, 0, 0], ["Ni", "4f", 0.25, 0.25, 0.5], ["Ni", "4i", 0, 0.3105, 0], ["In", "2c", 0.5, 0, 0.5]], "relaxed_in": "r²SCAN", "starting_structure": "a guess, made by putting other elements into a known structure and scaling its cell"}, "ground_state": {"method": "r²SCAN", "program": "our DFT code", "energy_above_hull_meV_per_atom": 54, "magnetic_order": "none"}, "notes_on_the_results": {"notes": ["The remaining notes are on the crystal's structure and ground state.", "The crystal lies 54 meV per atom above another structure of this formula, one built by analogy with a form of HoNi₄In, in space group F-43m."]}, "run_times": {"this_property": ["Our DFT code, r²SCAN single point with Bader charges (6 atoms, 960 k-points): 77 s on 4 vCPUs (Intel Xeon)."]}}